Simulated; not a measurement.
{"material": "amorphous As₃₅Si₉Te₄₁.₄Se₁₄.₆", "family": "chalcogenide glasses", "design": {"Ge": 0, "As": 35, "Sb": 0, "Si": 9, "Ga": 0, "chalcogens": {"Te": 74, "Se": 26}}, "nominal_atomic_percent": {"As": 35, "Si": 9, "Te": 41.44, "Se": 14.56}, "method": "One small cell of this glass, which a learned potential quenched from the melt. r²SCAN-D3 in the DFT code relaxed the atoms without spin, in a cell whose volume the potential had set, and HSE06 was run on the result. A gap lies between a cell's highest filled and lowest empty levels at Γ. The gap without tail states leaves about four orbitals per hundred atoms out of each band. The formation energy is from the elements' crystals, with no correction. The quench is many orders of magnitude faster than any real melt's, and the glass has no hydrogen or pores, so a deposited film may be denser or lighter. This composition may crystallise or unmix when it is really melted. In tests r²SCAN-D3 lowered the potential's resting cells by 20 to 75 meV/atom, so the potential's structures are approximate.", "check_against_measurements": "None of these values has been checked against measurements.", "atoms_in_the_cell": {"As": 28, "Se": 12, "Si": 7, "Te": 33}, "shows_crystalline_order": false, "formation_energy_ev_per_atom": 0.029, "r2scan_gap_ev": 0.394, "r2scan_gap_without_tail_states_ev": 1.182, "hse06_gap_ev": 0.612, "hse06_gap_without_tail_states_ev": 1.568, "relaxation": {"converged": true, "steps": 23, "energy_change_ev": -2.076, "largest_force_left_ev_per_angstrom": 0.044}, "structure_from_the_learned_potential": {"cubic_cell_side_angstrom": 13.765, "positions_angstrom": {"As": [[9.89, 7.31, 3.3], [9.161, 12.592, 6.195], [12.128, 1.599, 6.008], [1.983, 13.261, 7.596], [4.006, 7.583, 7.167], [0.473, 4.77, 10.899], [2.587, 7.418, 10.959], [1.246, 9.526, 10.83], [10.539, 10.645, 9.209], [4.855, 10.793, 2.527], [3.239, 3.554, 0.692], [12.213, 5.566, 9.671], [2.532, 11.627, 2.061], [6.406, 0.92, 11.436], [4.825, 7.407, 3.948], [3.346, 0.198, 2.278], [7.334, 2.558, 6.09], [9.523, 8.133, 13.153], [11.359, 2.318, 9.846], [13.421, 13.111, 0.828], [6.642, 5.913, 4.761], [8.129, 2.131, 8.452], [12.325, 3.644, 7.97], [4.574, 9.912, 12.871], [1.961, 11.414, 4.483], [10.365, 4.345, 10.841], [1.669, 9.94, 8.418], [8.661, 4.551, 8.993]], "Se": [[12.23, 11.515, 4.061], [7.297, 10.779, 11.271], [6.396, 7.069, 11.236], [8.199, 7.717, 5.0], [1.384, 9.058, 4.275], [11.764, 7.767, 4.816], [8.388, 6.041, 0.042], [7.365, 12.537, 7.859], [11.993, 5.308, 13.659], [0.138, 11.795, 8.174], [10.036, 4.877, 3.236], [5.922, 2.114, 9.399]], "Si": [[8.111, 8.613, 11.237], [10.036, 4.748, 0.95], [8.57, 11.926, 9.731], [11.874, 11.554, 1.785], [4.675, 8.538, 10.896], [12.951, 9.355, 3.689], [2.323, 6.727, 8.686]], "Te": [[12.64, 9.224, 1.178], [8.97, 0.23, 11.176], [2.345, 0.873, 9.732], [2.665, 5.911, 4.205], [0.2, 7.816, 7.829], [9.459, 12.172, 1.258], [2.049, 4.228, 8.81], [13.432, 2.304, 11.469], [8.219, 9.694, 1.095], [5.816, 13.132, 1.838], [4.492, 11.119, 5.113], [10.192, 4.699, 6.887], [12.023, 1.394, 1.863], [8.873, 0.975, 4.682], [5.399, 3.313, 2.235], [0.251, 3.078, 2.918], [9.493, 2.342, 0.37], [5.365, 7.038, 1.407], [6.894, 3.178, 12.754], [13.756, 5.613, 1.752], [4.307, 4.333, 12.214], [12.465, 12.985, 12.114], [2.845, 1.068, 13.624], [3.062, 8.218, 0.477], [5.056, 9.558, 8.616], [2.776, 11.456, 11.763], [0.94, 1.192, 5.799], [5.204, 1.041, 5.884], [5.837, 5.717, 7.298], [11.146, 13.58, 7.635], [9.414, 8.258, 9.104], [11.395, 10.398, 11.706], [3.886, 3.267, 4.563]]}}, "structure_relaxed_by_dft": {"cubic_cell_side_angstrom": 13.765, "positions_angstrom": {"As": [[10.1, 7.09, 3.266], [8.912, 12.58, 5.96], [11.425, 1.683, 5.446], [1.378, 13.554, 7.64], [4.105, 7.909, 7.241], [0.496, 4.94, 10.799], [2.591, 7.65, 11.08], [1.44, 9.886, 11.032], [10.594, 10.596, 9.16], [4.951, 10.92, 2.806], [3.475, 3.615, 0.571], [12.067, 5.533, 9.776], [2.665, 11.649, 2.058], [6.532, 0.675, 11.591], [4.793, 7.398, 3.882], [3.418, 0.252, 2.225], [7.113, 2.796, 6.346], [9.694, 8.061, 12.951], [11.748, 2.006, 9.576], [13.417, 12.936, 0.894], [6.61, 5.93, 4.77], [8.054, 1.989, 8.525], [12.467, 3.854, 8.011], [4.849, 9.994, 12.998], [1.788, 11.683, 4.423], [10.513, 3.847, 10.821], [1.604, 10.436, 8.613], [8.631, 4.319, 9.324]], "Se": [[12.06, 11.359, 4.061], [7.445, 10.792, 11.367], [6.393, 7.045, 11.251], [8.371, 7.597, 4.905], [1.314, 9.277, 4.581], [11.895, 7.577, 4.881], [8.536, 6.051, 0.1], [7.367, 12.248, 7.812], [12.175, 4.84, 13.672], [13.482, 11.989, 8.324], [10.09, 4.643, 3.208], [5.831, 1.575, 9.505]], "Si": [[8.124, 8.565, 11.148], [10.085, 4.556, 0.918], [8.643, 11.887, 9.709], [11.851, 11.366, 1.774], [4.725, 8.626, 11.019], [12.968, 9.261, 3.767], [2.42, 7.113, 8.775]], "Te": [[12.8, 9.074, 1.23], [9.135, 0.242, 11.085], [2.11, 1.048, 9.841], [2.753, 5.879, 4.605], [0.267, 8.221, 8.083], [9.503, 11.926, 0.976], [2.038, 4.628, 8.645], [0.045, 2.312, 11.248], [8.436, 9.403, 1.098], [5.858, 13.151, 1.772], [4.241, 11.563, 5.304], [10.133, 3.947, 6.893], [12.109, 1.225, 1.94], [8.079, 0.948, 4.718], [5.983, 3.174, 1.449], [0.515, 2.609, 2.852], [9.265, 2.22, 0.393], [5.04, 6.727, 1.369], [6.907, 3.197, 12.56], [13.76, 5.311, 1.814], [4.114, 4.167, 11.9], [12.927, 12.59, 12.042], [2.959, 1.146, 13.57], [3.123, 8.555, 0.641], [4.991, 9.798, 8.797], [3.221, 11.676, 11.899], [0.354, 1.563, 5.908], [4.534, 2.127, 6.423], [5.985, 6.081, 7.348], [10.929, 13.718, 7.28], [9.302, 8.335, 8.929], [11.584, 10.159, 11.576], [3.709, 3.317, 4.102]]}}, "run_times": ["a learned potential's quench at 0.5 K/ps in LAMMPS, 4 melts to a run, 4 runs (399 to 401 atoms): 4,662 to 5,001 s each on 4 vCPUs (Intel Xeon).", "a learned potential's quench of 6 small cells in LAMMPS (80 atoms): 277 s on 4 vCPUs (AMD EPYC).", "r²SCAN-D3 relaxation, 6 runs (79 to 81 atoms): 178 to 481 s each on 16 vCPUs (AMD EPYC).", "r²SCAN-D3 single point, 6 runs (79 to 81 atoms): 10 to 14 s each on 16 vCPUs (AMD EPYC).", "HSE06 single point, 6 runs (79 to 81 atoms): 43 to 75 s each on 16 vCPUs (AMD EPYC, Intel Xeon)."]}